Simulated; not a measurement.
{"property": "how strain changes a point defect's energies", "host": "bixbyite In2O3", "formula": "In2O3", "defect": "Hf on a site of In", "symbol": "Hf_In", "method": "Plane-wave PAW DFT, in a supercell of 160 sites with one k-point away from Γ, Gaussian smearing of 0.01 eV and no symmetry, at 0 K and without vibrations, dispersion or spin–orbit coupling. Each charge starts from its own lowest site, structure and spin, which a search of many sites, rebonded shapes and random moves had found in r²SCAN and HSE06, without strain and with an older build. HSE06 relaxed the atoms to 0.005 eV/Å without strain, and to 0.01 at each strain of the series. DD-r²SCAN and r²SCAN each moved the atoms again, without strain. Each method has its own lattice and elastic constants, and its cutoff's middle is 510 eV in HSE06, 570 eV in DD-r²SCAN and 570 eV in r²SCAN. DD-r²SCAN is a dielectric-dependent global hybrid on r²SCAN, whose 23.2% of exact exchange is the inverse of r²SCAN's optical permittivity. Each relaxed cell was searched for lower electronic states. A strained one starts from the unstrained structure and magnetic order, so another form may come lower under strain. Dipoles come from the stress less the perfect supercell's, averaged over the defect's own symmetry. Charged formation energies have Kumagai and Oba's correction, with r²SCAN's static permittivity and its slope in the strain. Their dipoles take the band edge's own slope, in place of the program's estimated offset.", "known_error": "Against measurements, and as a share of their mean size, HSE06 missed the volumes of 12 dopants in Si, Ge, GaAs and diamond by 20% on average, the pressure shifts of 16 levels in Si, Ge, GaAs and InP by 19%, and the traceless dipoles of 6 defects in Si and diamond by 26%, with every clear sign right. Most of those levels' shifts are largely the band's own. No other host was checked, and so no oxide or nitride.", "definitions": "Strain and stress are positive in tension. The conventional cell's a lies along x and its b in the plane of x and y, and tensors are listed as xx, yy, zz, yz, xz and xy. The elastic dipole is minus the formation energy's slope in the strain, with the atoms' chemical potentials fixed. The relaxation volume is that energy's slope in the pressure, where 1 Å³ is 6.24 meV/GPa. It's the crystal's change of volume at a fixed number of sites. An atom's listed neighbours are only its nearest, and may leave out bonds that are over about a tenth longer. A charged defect's values depend on where its electrons go, and have the Fermi level tied to the valence band's top unless they name the conduction band. Where a strain splits either edge, dipoles and slopes take its mean, while the series takes the highest valence state and the lowest conduction one. Under biaxial strain the crystal is a film on the named plane with a free face, and under uniaxial stress a bar along the named direction with free sides, both by linear elasticity. Slopes are for the printed orientation under each equivalent plane or direction. The series takes at each sign the one that lowers the energy most, as if the defect could turn. The values hold only for the printed form and its copies under the host's symmetry. Any form on an unlike site or along an unlike bond wasn't strained, though it can lie close in energy and have slopes of the other sign.", "notes": [], "host_crystal": {"space_group": "Ia-3", "a_b_c_Å": {"HSE06": [10.139, 10.139, 10.139], "DD-r²SCAN": [10.079, 10.079, 10.079], "r²SCAN": [10.157, 10.157, 10.157]}, "volume_per_atom_Å3": {"HSE06": 13.03, "DD-r²SCAN": 12.8, "r²SCAN": 13.1}, "bulk_modulus_GPa": {"HSE06": 171, "DD-r²SCAN": 186, "r²SCAN": 169}, "elastic_constants_in_HSE06_GPa": {"C11": 260, "C12": 127, "C44": 67}, "band_gap_eV": {"HSE06": 2.64, "DD-r²SCAN": 3.67, "r²SCAN": 1.67}, "gap_under_pressure_meV_per_GPa": {"HSE06": 37.1, "DD-r²SCAN": 35.6, "r²SCAN": 33.7}, "dipole_to_add_per_unit_charge_for_the_conduction_band_in_HSE06_eV": [6.3, 6.3, 6.3, 0.0, 0.0, 0.0]}, "states": [{"charge": 1, "net_spin_μB": 0, "structure_in_HSE06": {"point_group_within_0.1_Å": "2", "in_words": "One Hf has 6 O at 2.06 to 2.17 Å, and lies on a site of In, which in the perfect crystal has 6 neighbours at a mean 2.19 Å.", "nearest_atoms_Å": ["Hf 0.00 0.00 0.00", "O 1.51 -1.07 -0.91", "O 1.51 1.07 0.92", "O -0.70 1.49 -1.27", "O -0.70 -1.49 1.27", "O -1.19 1.16 1.40", "O -1.19 -1.16 -1.40"]}, "Bader_charges_and_volumes_in_HSE06": "Hf +2.75 e and 10.4 Å³; the perfect host's In +1.97 e and 12.1 Å³; the perfect host's O -1.32 e and 13.6 Å³", "elastic_dipole_eV": {"HSE06": [-1.2, -0.9, -1.4, 0.3, 0.0, 0.0], "DD-r²SCAN": [-1.0, -0.7, -1.2, 0.3, 0.0, 0.0], "r²SCAN": [-1.2, -1.0, -1.5, 0.4, 0.0, 0.0]}, "relaxation_volume_Å3": {"HSE06": -1.1, "DD-r²SCAN": -0.8, "r²SCAN": -1.1}, "relaxation_volume_with_the_Fermi_level_at_the_conduction_band_Å3": {"HSE06": 4.8, "DD-r²SCAN": 4.9, "r²SCAN": 4.3}, "slopes_of_the_formation_energy": {"meV_per_%_of_biaxial_strain": {"(0 0 1)": {"HSE06": 7, "DD-r²SCAN": 4, "r²SCAN": 7}, "(0 1 0)": {"HSE06": 17, "DD-r²SCAN": 15, "r²SCAN": 17}, "(1 0 0)": {"HSE06": 12, "DD-r²SCAN": 9, "r²SCAN": 13}}, "meV_per_%_of_strain_under_uniaxial_stress": {"[1 1 0], [1 -1 0]": {"HSE06": 2, "DD-r²SCAN": 1, "r²SCAN": 2}, "[1 0 -1], [1 0 1]": {"HSE06": 6, "DD-r²SCAN": 5, "r²SCAN": 6}, "[0 1 -1]": {"HSE06": 8, "DD-r²SCAN": 7, "r²SCAN": 9}, "[0 1 1]": {"HSE06": 0, "DD-r²SCAN": -1, "r²SCAN": 0}}}}], "agreement_of_the_methods": "Each of the defect's volumes and slopes has 3 methods. Of the 5 that aren't close to zero, they agree on every sign, and their range is a median 22% of the largest size.", "series_in_HSE06": {"hydrostatic_pressure": {"volume_change_%": [-1.5, 0.0, 1.5], "pressure_GPa": [2.66, 0.0, -2.47], "band_gap_eV": [2.734, 2.637, 2.543], "charge_+1": {"change_in_formation_energy_meV": [-17, 0, 18], "the_same_at_the_conduction_band_meV": [80, 0, -76], "mean_distance_from_Hf_to_its_6_nearest_O_Å": [2.098, 2.105, 2.112]}}, "biaxial_strain_on_(0 0 1)_unless_another_is_named": {"strain_%": [-2.0, -1.0, 0.0, 1.0, 2.0], "stress_GPa": [-5.54, -2.7, 0.0, 2.56, 4.99], "volume_change_per_unit_strain": 1.02, "band_gap_eV": [2.72, 2.685, 2.637, 2.558, 2.467], "rise_of_the_valence_top_beyond_its_mean_slope_meV": [38, 15, 0, 13, 33], "charge_+1": {"plane": ["(0 1 0)", "(0 1 0)", null, "(0 0 1)", "(0 0 1)"], "change_in_formation_energy_meV": [5, -1, 0, 19, 46], "the_same_at_the_conduction_band_meV": [87, 46, 0, -60, -125], "mean_distance_from_Hf_to_its_6_nearest_O_Å": [2.095, 2.1, 2.105, 2.11, 2.115]}}, "uniaxial_stress_along_[1 1 0]_unless_another_is_named": {"strain_%": [-1.0, 0.0, 1.0], "stress_GPa": [-1.81, 0.0, 1.74], "volume_change_per_unit_strain": 0.35, "band_gap_eV": [2.654, 2.637, 2.612], "rise_of_the_valence_top_beyond_its_mean_slope_meV": [5, 0, 3], "charge_+1": {"direction": ["[0 1 -1]", null, "[0 1 1]"], "change_in_formation_energy_meV": [-3, 0, 4], "the_same_at_the_conduction_band_meV": [14, 0, -22], "mean_distance_from_Hf_to_its_6_nearest_O_Å": [2.104, 2.105, 2.108]}}}, "run_times": ["HSE06 relaxation and search for lower states of the perfect supercell, in the DFT code (160 atoms): 33 s on one H200.", "HSE06 relaxation and search for lower states, in the DFT code (160 atoms): 2,584 s on 16 vCPUs (Intel Xeon).", "HSE06 relaxations and searches for lower states under strain of the perfect supercell, in the DFT code (160 atoms): 53 s on one H100.", "HSE06 relaxations and searches for lower states under strain of the perfect supercell, in the DFT code, 4 runs (160 atoms): 51 to 116 s each on one H200.", "HSE06 relaxations and searches for lower states under strain, in the DFT code (160 atoms): 6,716 s on 16 vCPUs (AMD EPYC).", "DD-r²SCAN relaxation and search for lower states of the perfect supercell, in the DFT code (160 atoms): 50 s on one H100.", "DD-r²SCAN relaxation and search for lower states, in the DFT code (160 atoms): 1,598 s on 16 vCPUs (AMD EPYC).", "r²SCAN relaxation and search for lower states of the perfect supercell, in the DFT code (160 atoms): 91 s on 16 vCPUs (AMD EPYC).", "r²SCAN relaxation and search for lower states, in the DFT code (160 atoms): 93 s on 16 vCPUs (AMD EPYC)."]}